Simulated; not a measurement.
{"series": "Selective deposition: each precursor on a layer of AcOH [acetic acid] on hydroxylated monoclinic ZrO₂(-111), with 4.5 bridging OH per nm²", "what_changes": "the precursor", "about": "These values are gathered from the members' own records, and the series may have further members that aren't given here. A pair of members is compared in the methods that have both. The methods disagree on it if two put it in opposite orders, each by more than any stated margin, and it's otherwise too close to tell if one is within that margin. Signs are counted likewise. A percentage is null where the mean size is within the margin. Agreement between methods doesn't show that they're right.", "quantities": [{"quantity": "the whole precursor's adsorption energy on the full layer, in eV", "methods_and_checks": ["Plane-wave PAW DFT on slabs in the DFT code. Learned potentials proposed the structures, r²SCAN+rVV10 converged them, and any other method is a single point on those. Energies have no zero-point terms. Each member has the fastest of its searched reactions, by transition-state theory at 250 °C and 10 Pa, so the sort can change along the series. A product can fall back until its by-product leaves, or until a further step uses it up, which is assumed to take a second. An H atom that splits off an arriving molecule on a metal is assumed not to return. The layer is one packing in a small periodic cell, on an ideal slab, and a missing molecule repeats in every cell. A real layer has a range of gaps, and boundaries and dirt, and can spread aside to make room. A co-reactant can also change it, as by hydrolysing a silane's remaining ligands. So these numbers don't say whether a real film grows. No barrier in a layer has been checked against a measurement. Forty cases on layers were searched again, from another seed and with twice the effort. In r²SCAN+rVV10, 76 bound states moved by 0.06 eV on average (5% of the binding), and three were lower by 0.2 to 0.9 eV. 126 reactions' tops moved by 0.15 eV (13% of their mean distance from the gas's level): 12 were lower by 0.2 to 1.3 eV, and 14 higher by 0.2 to 1.0. So the fastest rate at 250 °C moved over a hundredfold on 17 of 75 faces. Both searches share their potentials and their rules for sites, and can miss the same path. These are calculated steps on ideal slabs, and no forecast of whether or where a film grows, even where the methods agree. A rule that we built on such steps called 22 of 50 published cases of selective deposition rightly (44%), where always saying “no selectivity” gets 25."], "members": [{"member": "Hf(NMe₂)₄ [tetrakis(dimethylamido)hafnium]", "r²SCAN+rVV10": -0.88, "rev-vdW-DF2": -0.64, "optB88-vdW": -1.08, "HSE06-D3(BJ)": -0.91, "ωB97M-V": -1.07}, {"member": "MoO₂Cl₂ [dichlorodioxomolybdenum]", "r²SCAN+rVV10": -1.9, "rev-vdW-DF2": -1.36, "optB88-vdW": -1.61, "HSE06-D3(BJ)": -2.0, "ωB97M-V": -2.04}, {"member": "Ru(EtCp)₂ [bis(ethylcyclopentadienyl)ruthenium]", "r²SCAN+rVV10": -0.97, "rev-vdW-DF2": -0.82, "optB88-vdW": -1.14, "HSE06-D3(BJ)": -1.03, "ωB97M-V": -1.11}, {"member": "Ru(tmm)(CO)₃ [tricarbonyl(trimethylenemethane)ruthenium]", "r²SCAN+rVV10": -0.76, "rev-vdW-DF2": -0.59, "optB88-vdW": -0.89, "HSE06-D3(BJ)": -0.77, "ωB97M-V": -0.83}, {"member": "Zr(NMe₂)₄ [tetrakis(dimethylamido)zirconium]", "r²SCAN+rVV10": -1.02, "rev-vdW-DF2": -0.81, "optB88-vdW": -1.19, "HSE06-D3(BJ)": -1.07, "ωB97M-V": -1.14}]}, {"quantity": "the whole precursor's adsorption energy on the layer with one molecule missing, in eV", "methods_and_checks": ["Plane-wave PAW DFT on slabs in the DFT code. Learned potentials proposed the structures, r²SCAN+rVV10 converged them, and any other method is a single point on those. Energies have no zero-point terms. Each member has the fastest of its searched reactions, by transition-state theory at 250 °C and 10 Pa, so the sort can change along the series. A product can fall back until its by-product leaves, or until a further step uses it up, which is assumed to take a second. An H atom that splits off an arriving molecule on a metal is assumed not to return. The layer is one packing in a small periodic cell, on an ideal slab, and a missing molecule repeats in every cell. A real layer has a range of gaps, and boundaries and dirt, and can spread aside to make room. A co-reactant can also change it, as by hydrolysing a silane's remaining ligands. So these numbers don't say whether a real film grows. No barrier in a layer has been checked against a measurement. Forty cases on layers were searched again, from another seed and with twice the effort. In r²SCAN+rVV10, 76 bound states moved by 0.06 eV on average (5% of the binding), and three were lower by 0.2 to 0.9 eV. 126 reactions' tops moved by 0.15 eV (13% of their mean distance from the gas's level): 12 were lower by 0.2 to 1.3 eV, and 14 higher by 0.2 to 1.0. So the fastest rate at 250 °C moved over a hundredfold on 17 of 75 faces. Both searches share their potentials and their rules for sites, and can miss the same path. These are calculated steps on ideal slabs, and no forecast of whether or where a film grows, even where the methods agree. A rule that we built on such steps called 22 of 50 published cases of selective deposition rightly (44%), where always saying “no selectivity” gets 25."], "members": [{"member": "Hf(NMe₂)₄ [tetrakis(dimethylamido)hafnium]", "r²SCAN+rVV10": -1.09, "rev-vdW-DF2": -0.78, "optB88-vdW": -1.24, "HSE06-D3(BJ)": -1.08, "ωB97M-V": -1.17}, {"member": "HfCl₄ [hafnium tetrachloride]", "r²SCAN+rVV10": -2.3, "rev-vdW-DF2": -1.85, "optB88-vdW": -2.16, "HSE06-D3(BJ)": -2.52, "ωB97M-V": -2.6}, {"member": "MoO₂Cl₂ [dichlorodioxomolybdenum]", "r²SCAN+rVV10": -2.14, "rev-vdW-DF2": -1.66, "optB88-vdW": -1.91, "HSE06-D3(BJ)": -2.14, "ωB97M-V": -2.24}, {"member": "Ru(EtCp)₂ [bis(ethylcyclopentadienyl)ruthenium]", "r²SCAN+rVV10": -1.14, "rev-vdW-DF2": -0.91, "optB88-vdW": -1.3, "HSE06-D3(BJ)": -1.25, "ωB97M-V": -1.33}, {"member": "Ru(tmm)(CO)₃ [tricarbonyl(trimethylenemethane)ruthenium]", "r²SCAN+rVV10": -0.91, "rev-vdW-DF2": -0.74, "optB88-vdW": -1.04, "HSE06-D3(BJ)": -1.0, "ωB97M-V": -1.0}, {"member": "Zr(NMe₂)₄ [tetrakis(dimethylamido)zirconium]", "r²SCAN+rVV10": -1.13, "rev-vdW-DF2": -0.83, "optB88-vdW": -1.29, "HSE06-D3(BJ)": -1.13, "ωB97M-V": -1.22}]}, {"quantity": "the energy of the fastest reaction's top on the layer with one molecule missing, from the reactants, in eV", "methods_and_checks": ["Plane-wave PAW DFT on slabs in the DFT code. Learned potentials proposed the structures, r²SCAN+rVV10 converged them, and any other method is a single point on those. Energies have no zero-point terms. Each member has the fastest of its searched reactions, by transition-state theory at 250 °C and 10 Pa, so the sort can change along the series. A product can fall back until its by-product leaves, or until a further step uses it up, which is assumed to take a second. An H atom that splits off an arriving molecule on a metal is assumed not to return. The layer is one packing in a small periodic cell, on an ideal slab, and a missing molecule repeats in every cell. A real layer has a range of gaps, and boundaries and dirt, and can spread aside to make room. A co-reactant can also change it, as by hydrolysing a silane's remaining ligands. So these numbers don't say whether a real film grows. No barrier in a layer has been checked against a measurement. Forty cases on layers were searched again, from another seed and with twice the effort. In r²SCAN+rVV10, 76 bound states moved by 0.06 eV on average (5% of the binding), and three were lower by 0.2 to 0.9 eV. 126 reactions' tops moved by 0.15 eV (13% of their mean distance from the gas's level): 12 were lower by 0.2 to 1.3 eV, and 14 higher by 0.2 to 1.0. So the fastest rate at 250 °C moved over a hundredfold on 17 of 75 faces. Both searches share their potentials and their rules for sites, and can miss the same path. These are calculated steps on ideal slabs, and no forecast of whether or where a film grows, even where the methods agree. A rule that we built on such steps called 22 of 50 published cases of selective deposition rightly (44%), where always saying “no selectivity” gets 25."], "members": [{"member": "Hf(NMe₂)₄ [tetrakis(dimethylamido)hafnium]", "note": "O–H* + Hf(NMe₂)₄ → O–Hf(NMe₂)₃* + HNMe₂. Its top is a constrained structure, and no saddle.", "r²SCAN+rVV10": -1.12, "rev-vdW-DF2": -0.83, "optB88-vdW": -1.33, "HSE06-D3(BJ)": -1.09, "ωB97M-V": -1.28}, {"member": "HfCl₄ [hafnium tetrachloride]", "note": "O–H* + HfCl₄ → O–HfCl₃* + HCl.", "r²SCAN+rVV10": -1.58, "rev-vdW-DF2": -1.17, "optB88-vdW": -1.5, "HSE06-D3(BJ)": -1.73, "ωB97M-V": -1.89}, {"member": "MoO₂Cl₂ [dichlorodioxomolybdenum]", "note": "O–H* + MoO₂Cl₂ → O–MoO₂Cl* + HCl.", "r²SCAN+rVV10": -0.81, "rev-vdW-DF2": -0.47, "optB88-vdW": -0.73, "HSE06-D3(BJ)": -0.97, "ωB97M-V": -0.91}, {"member": "Ru(EtCp)₂ [bis(ethylcyclopentadienyl)ruthenium]", "note": "O–H* + Ru(EtCp)₂ → O–Ru(EtCp)* + EtCpH.", "r²SCAN+rVV10": 1.93, "rev-vdW-DF2": 2.07, "optB88-vdW": 1.58, "HSE06-D3(BJ)": 2.03, "ωB97M-V": 2.13}, {"member": "Ru(tmm)(CO)₃ [tricarbonyl(trimethylenemethane)ruthenium]", "note": "Ru(tmm)(CO)₃ → Ru(tmm)(CO)₂* + CO. It rises to its products."}, {"member": "Zr(NMe₂)₄ [tetrakis(dimethylamido)zirconium]", "note": "O–H* + Zr(NMe₂)₄ → O–Zr(NMe₂)₃* + HNMe₂.", "r²SCAN+rVV10": -1.1, "rev-vdW-DF2": -0.81, "optB88-vdW": -1.25, "HSE06-D3(BJ)": -1.1, "ωB97M-V": -1.15}]}, {"quantity": "the energy of the fastest reaction's top on the full layer, from the reactants, in eV", "methods_and_checks": ["Plane-wave PAW DFT on slabs in the DFT code. Learned potentials proposed the structures, r²SCAN+rVV10 converged them, and any other method is a single point on those. Energies have no zero-point terms. Each member has the fastest of its searched reactions, by transition-state theory at 250 °C and 10 Pa, so the sort can change along the series. A product can fall back until its by-product leaves, or until a further step uses it up, which is assumed to take a second. An H atom that splits off an arriving molecule on a metal is assumed not to return. The layer is one packing in a small periodic cell, on an ideal slab, and a missing molecule repeats in every cell. A real layer has a range of gaps, and boundaries and dirt, and can spread aside to make room. A co-reactant can also change it, as by hydrolysing a silane's remaining ligands. So these numbers don't say whether a real film grows. No barrier in a layer has been checked against a measurement. Forty cases on layers were searched again, from another seed and with twice the effort. In r²SCAN+rVV10, 76 bound states moved by 0.06 eV on average (5% of the binding), and three were lower by 0.2 to 0.9 eV. 126 reactions' tops moved by 0.15 eV (13% of their mean distance from the gas's level): 12 were lower by 0.2 to 1.3 eV, and 14 higher by 0.2 to 1.0. So the fastest rate at 250 °C moved over a hundredfold on 17 of 75 faces. Both searches share their potentials and their rules for sites, and can miss the same path. These are calculated steps on ideal slabs, and no forecast of whether or where a film grows, even where the methods agree. A rule that we built on such steps called 22 of 50 published cases of selective deposition rightly (44%), where always saying “no selectivity” gets 25."], "members": [{"member": "HfCl₄ [hafnium tetrachloride]", "note": "The layer leaves no site for exchange of its Cl with the face's O–H. The clean face's reaction HfCl₄ → HfCl₃* + Cl* wasn't searched here. The products of an attack at the O that anchors the inhibitor, with a ligand going to the face's Zr didn't keep their bonds as DFT relaxed them."}, {"member": "MoO₂Cl₂ [dichlorodioxomolybdenum]", "note": "The layer leaves no site for exchange of its Cl with the face's O–H. The clean face's reaction O–H* + MoO₂Cl₂ → O–MoOCl₂(OH)* wasn't searched here. The clean face's reaction MoO₂Cl₂ → MoO₂Cl* + Cl* wasn't searched here. The products of an attack at the O that anchors the inhibitor, with a ligand going to the face's Zr didn't keep their bonds as DFT relaxed them."}, {"member": "Ru(EtCp)₂ [bis(ethylcyclopentadienyl)ruthenium]", "note": "The layer leaves no site for exchange of its EtCp with the face's O–H. The clean face's reaction Ru(EtCp)₂ → Ru(EtCp)* + EtCp* wasn't searched here. The products of an attack at the O that anchors the inhibitor, with a ligand going to the face's Zr didn't keep their bonds as DFT relaxed them."}, {"member": "Ru(tmm)(CO)₃ [tricarbonyl(trimethylenemethane)ruthenium]", "note": "[C₂H₃O₂]* + Ru(tmm)(CO)₃ → [C₂H₃O₂]Ru(tmm)(CO)₂* + CO, where the inhibitor's group is in square brackets.", "r²SCAN+rVV10": 1.36, "rev-vdW-DF2": 1.53, "optB88-vdW": 1.13, "HSE06-D3(BJ)": 1.37, "ωB97M-V": 1.06}]}]}